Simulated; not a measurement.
{"series": "Paramagnetic pairs with N on a site of O in rutile SnO₂, at the charge -1", "what_changes": "its partner (a small v is a vacancy)", "about": "These values are gathered from the members' own records, and the series may have further members that aren't given here. A pair of members is compared in the methods that have both. The methods disagree on it if two put it in opposite orders, each by more than any stated margin, and it's otherwise too close to tell if one is within that margin. Signs are counted likewise. A percentage is null where the mean size is within the margin. Agreement between methods doesn't show that they're right.", "quantities": [{"quantity": "the principal hyperfine coupling of ¹⁷O, for the shell and along the axis where it's largest in HSE06, in MHz", "methods_and_checks": ["These are calculated by DFT in VASP, in HSE06, a dielectric-dependent PBE0, r²SCAN and PBEsol, all at HSE06's static structure, with no spin–orbit coupling. Even in the hybrids, a small isotropic part can be off by tens of per cent or more for that reason, as each record's tests on radicals show. Each cell has one k-point. For the same spin density a coupling goes as 1/S. Against measured couplings, HSE06's median error in size was 7% for nuclei other than transition-metal guests' own, which passed our check, and 39% for those, which missed it: d³ and d⁵ ions were too small, and the d⁷ and d⁸ ions of Co, Ni and Cu too large."], "members": [{"member": "Al_Sn, S = 1/2", "HSE06": 8.59, "DD-PBE0": 8.46, "r²SCAN": 8.96, "PBEsol": 9.73}, {"member": "Ga_Sn, S = 1/2", "HSE06": 8.01, "DD-PBE0": 7.97, "r²SCAN": 8.34, "PBEsol": 8.97}, {"member": "N_O, S = 1/2", "HSE06": -7.29, "DD-PBE0": -7.29, "r²SCAN": -8.11, "PBEsol": -6.6}], "agreement": {"margin": 1.0, "all methods": {"on_each_member's_sign": {"agree": 3, "disagree": 0}, "on_each_pair's_order": {"agree": 2, "disagree": 0, "too_close_to_tell": 1}}, "DD-PBE0 against HSE06": {"on_each_member's_sign": {"agree": 3, "disagree": 0}, "on_each_pair's_order": {"agree": 2, "disagree": 0, "too_close_to_tell": 1}, "mean_difference": -0.0567, "mean_absolute_difference_as_percent_of_the_mean_size": 0.7, "mean_absolute_difference_in_changes_between_members_as_percent_of_their_mean_size": 0.8}, "r²SCAN against HSE06": {"on_each_member's_sign": {"agree": 3, "disagree": 0}, "on_each_pair's_order": {"agree": 2, "disagree": 0, "too_close_to_tell": 1}, "mean_difference": -0.04, "mean_absolute_difference_as_percent_of_the_mean_size": 6.4, "mean_absolute_difference_in_changes_between_members_as_percent_of_their_mean_size": 7.5}, "PBEsol against HSE06": {"on_each_member's_sign": {"agree": 3, "disagree": 0}, "on_each_pair's_order": {"agree": 2, "disagree": 0, "too_close_to_tell": 1}, "mean_difference": 0.93, "mean_absolute_difference_as_percent_of_the_mean_size": 11.7, "mean_absolute_difference_in_changes_between_members_as_percent_of_their_mean_size": 2.8}}}, {"quantity": "the principal hyperfine coupling of ¹¹⁹Sn, for the shell and along the axis where it's largest in HSE06, in MHz", "methods_and_checks": ["These are calculated by DFT in VASP, in HSE06, a dielectric-dependent PBE0, r²SCAN and PBEsol, all at HSE06's static structure, with no spin–orbit coupling. Even in the hybrids, a small isotropic part can be off by tens of per cent or more for that reason, as each record's tests on radicals show. Each cell has one k-point. For the same spin density a coupling goes as 1/S. Against measured couplings, HSE06's median error in size was 7% for nuclei other than transition-metal guests' own, which passed our check, and 39% for those, which missed it: d³ and d⁵ ions were too small, and the d⁷ and d⁸ ions of Co, Ni and Cu too large."], "members": [{"member": "Al_Sn, S = 1/2", "HSE06": 495.0, "DD-PBE0": 489.0, "r²SCAN": 536.0, "PBEsol": 504.0}, {"member": "Ga_Sn, S = 1/2", "HSE06": 459.0, "DD-PBE0": 454.0, "r²SCAN": 495.0, "PBEsol": 465.0}, {"member": "N_O, S = 1/2", "HSE06": 363.0, "DD-PBE0": 357.0, "r²SCAN": 374.0, "PBEsol": 330.0}], "agreement": {"margin": 1.0, "all methods": {"on_each_member's_sign": {"agree": 3, "disagree": 0}, "on_each_pair's_order": {"agree": 3, "disagree": 0}}, "DD-PBE0 against HSE06": {"on_each_member's_sign": {"agree": 3, "disagree": 0}, "on_each_pair's_order": {"agree": 3, "disagree": 0}, "mean_difference": -5.67, "mean_absolute_difference_as_percent_of_the_mean_size": 1.3, "mean_absolute_difference_in_changes_between_members_as_percent_of_their_mean_size": 0.8}, "r²SCAN against HSE06": {"on_each_member's_sign": {"agree": 3, "disagree": 0}, "on_each_pair's_order": {"agree": 3, "disagree": 0}, "mean_difference": 29.3, "mean_absolute_difference_as_percent_of_the_mean_size": 6.7, "mean_absolute_difference_in_changes_between_members_as_percent_of_their_mean_size": 22.7}, "PBEsol against HSE06": {"on_each_member's_sign": {"agree": 3, "disagree": 0}, "on_each_pair's_order": {"agree": 3, "disagree": 0}, "mean_difference": -6.0, "mean_absolute_difference_as_percent_of_the_mean_size": 3.6, "mean_absolute_difference_in_changes_between_members_as_percent_of_their_mean_size": 31.8}}}]}